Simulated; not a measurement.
{"reaction": "PtHF5 + SiH4 → PtH2F4 + SiH3F", "what": "Exchange of ligands in the gas: F on Pt changes places with H on the Si of SiH4.", "about": "One reaction of two uncharged molecules in the gas. The first is a precursor for atomic layer or chemical vapour deposition, a fragment of one or the product of its earlier exchanges, and the other a co-reactant, etchant, by-product or radical that it may meet. Such reactions run where doses overlap, and are only analogues of those on a surface. The reaction was listed by rule, so the same pair may react faster in another way, and its molecules may never have been made. Each is taken as a monomer, though some, such as BH3 and many of Al's, dimerise. Formulas show which atoms are joined, and no multiple bonds.", "method": {"program": "PySCF 2.15.1, in Gaussian basis sets with density fitting. Elements beyond Kr have scalar-relativistic core potentials, and lighter ones no relativity.", "search": "The learned potential OrbMol-v2 searched each molecule's shapes, conformers and spins. It sought the path from random guesses with the bonds half made, and by drawing the free molecules together, and followed each saddle down on both sides. Isomers of one complex are taken to interconvert freely.", "structures": "The lowest few forms of each molecule and the lowest path's saddles were relaxed in ωB97X-D3(BJ), in def2-TZVP with def2-SVP on C and H. So were that path's intermediates, and the reactants' complex and the deepest one where the potential binds them by over 34 kJ/mol, in one whole spin. That functional also gave the harmonic vibrations (by finite differences), the dipoles, the Mayer bond orders and the Hirshfeld charges, whose free atoms are spherical, spin-restricted Hartree–Fock ones.", "energies": "Single points on those structures in def2-TZVPD, with no counterpoise correction. ωB97M-V is the main method, and each molecule has the spin that is lowest in it. Open shells are unrestricted, and so is a singlet saddle, pair's complex or molecule with a partly filled d shell, where ωB97X-D3(BJ) finds that lower. Those states were tested for stability only in that functional, from which the others start. The d⁰ molecules of Cr, Ru and Os were tested too, unless a doubt says otherwise, but are taken as open shells only where all four functionals prefer that by 8 kJ/mol or more, since exact exchange favours it. Other singlet molecules are restricted and untested. r²SCAN has no exact exchange, and usually puts barriers too low. Spin–orbit coupling is left out, but for the levels of free O, OH and halogen atoms, which are from separate first-order PBE0 runs in our DFT code.", "CCSD(T)": "On restricted Hartree–Fock orbitals with a frozen core, in def2-TZVPP, plus MP2's change on going to def2-QZVPP. It isn't extrapolated to a complete basis. Transition metals' outer s and p shells, and the d shells of Ga to Br and In to I, are correlated in these valence bases with no counterpoise correction, which overbinds their saddles and complexes (by up to 26 kJ/mol, or 39%, in a few tests in MP2).", "thermal_terms": "Ideal gases at 1 bar, of rigid rotors with unscaled harmonic vibrations, each in one conformer. The entropy of modes under about 100 cm⁻¹ is damped by Grimme's formula. All the methods share these terms."}, "known_errors": ["Against measurements on small molecules, ωB97M-V missed three of our five marks. Its reaction enthalpies are off by 7 kJ/mol on average (8%) in 27 cases with no transition metal, which passed, and by 20 (24%) in 14 with one, which missed. Its 16 rates of abstraction are off threefold on average, which passed. Its 12 other rates are off twentyfold, and their changes between like cases by 106%, which missed. The worst are its only two of transition metals: Ti(NMe2)4 with NH3 is ten million times too slow, for no known reason, and Fe(CO)4 with H2, which changes spin, 20,000 times too fast. Its 20 activation energies are off by 7 kJ/mol (42%), which missed. In that order CCSD(T), which lacks that Ti case, is off by 6%, 16%, elevenfold, eightfold and 21%. Four more cases have no calculated rate. Nearly all the rates are of silanes and germanes, and none is of Mo, W, Ru, Rh or Ir, nor of an exchange between centres, a silylation, an addition to an oxo or a transfer of O.", "In 47 random cases with a rate, most of them small, a separate search from other random starts gave one over ten times higher in 1 (2%), by 300,000 times, and over ten times lower in 2.", "DFT refines only the potential's lowest saddle for a stage, unless that fails. "], "molecules": {"PtHF5": {"spin": "triplet", "other_spins_over_it_kJ_mol": {"singlet, as one determinant that mixes spins (⟨S²⟩ is 1.00 in ωB97M-V), so the pure spin's gap can be twice this": {"ωB97M-V": 7.3, "PW6B95-D3(BJ)": 27.7, "PBE0-D3(BJ)": 31.5, "r²SCAN-D4": 69.2}}, "reacting_bonds": ["Pt–F 1.86 Å, order 0.86"], "charges_e": ["Pt +0.90"], "dipole_D": 2.25, "symmetry_number": 1}, "SiH4": {"spin": "singlet", "reacting_bonds": ["Si–H 1.48 Å, order 0.96"], "charges_e": ["Si +0.29"], "dipole_D": 0.0, "symmetry_number": 12}, "PtH2F4": {"spin": "singlet", "reacting_bonds": ["Pt–H 2.15 Å, order 0.00"], "charges_e": ["Pt +0.69"], "dipole_D": 2.92, "symmetry_number": 1}, "SiH3F": {"spin": "singlet", "reacting_bonds": ["Si–F 1.61 Å, order 1.06"], "charges_e": ["Si +0.43"], "dipole_D": 1.32, "symmetry_number": 3}}, "reaction_enthalpy_at_298_K_kJ_mol": {"ωB97M-V": -615.1, "PW6B95-D3(BJ)": -574.8, "PBE0-D3(BJ)": -554.5, "r²SCAN-D4": -472.4, "CCSD(T)": -634.4, "range": "162.0 kJ/mol, 28% of their mean size", "signs": "agree"}, "of_which_zero_point_kJ_mol": 7.6, "reaction_entropy_at_298_K_J_mol_K": 14.1, "ωB97M-V_reaction_free_energy_at_1_bar_kJ_mol": {"100 °C": -620.4, "200 °C": -621.8, "300 °C": -623.0, "400 °C": -624.2}, "paths": [{"whole_spin": "singlet", "tries": 240, "path": "None was found, which doesn't show that the reaction is slow."}, {"whole_spin": "triplet", "tries": 240, "path": "None was found, which doesn't show that the reaction is slow."}], "doubts": ["An open 5d shell has strong spin–orbit coupling, which is left out, and can move these energies by tens of kJ/mol.", "Some of these results are doubtful; see the notes after them."], "notes_on_the_results": {"doubts": ["CCSD(T) is unsure for PtHF5, whose T1 diagnostic is 0.069.", "In ωB97X-D3(BJ) PtHF5 has a singlet form at least 264 kJ/mol lower, in which a new F–H bond has formed, so it may not last."]}, "run_times": ["search over shapes, conformers and spins, with the learned potential OrbMol-v2, 4 runs (5 to 7 atoms): 13 to 32 s each on 4 vCPUs (AMD EPYC, Intel Xeon).", "ωB97X-D3(BJ) relaxations and vibrations, and single points in four functionals, in PySCF, 2 runs (7 atoms): 2,722 to 4,591 s each on 16 vCPUs (AMD EPYC, Intel Xeon).", "ωB97X-D3(BJ) relaxations and vibrations, and single points in four functionals, in PySCF, 2 runs (5 atoms): 24 to 30 s each on 4 vCPUs (AMD EPYC).", "search for a reaction's path, with the learned potential OrbMol-v2, 4 runs (12 atoms): 406 to 778 s each on 16 vCPUs (AMD EPYC).", "ωB97X-D3(BJ) relaxation of a complex, in PySCF (12 atoms): 670 s on 8 vCPUs (AMD EPYC).", "CCSD(T) in a triple-zeta basis, and MP2 in that and a quadruple-zeta one, in PySCF (7 atoms): 5,432 s on 16 vCPUs (AMD EPYC).", "CCSD(T) in a triple-zeta basis, and MP2 in that and a quadruple-zeta one, in PySCF, 2 runs (5 atoms): 18 to 38 s each on 4 vCPUs (AMD EPYC).", "search for forms with the ligands in other places, with the learned potential OrbMol-v2 (7 atoms): 17 s on 4 vCPUs (AMD EPYC).", "CCSD(T) in a triple-zeta basis, and MP2 in that and a quadruple-zeta one, in PySCF (7 atoms): 285 s on 8 vCPUs (AMD EPYC)."]}